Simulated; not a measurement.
{"material": "Fm-3m CaTe(100) on Fm-3m NaBr(100)", "family": "junctions of semiconductors and insulators", "design": {"substrate": "NaBr", "film": "CaTe", "fit": 1}, "method": "One abrupt interface between two stoichiometric slabs in vacuum, at 0 K, with the film strained to the substrate. Indices are on the axes of each space group's standard setting. Each crystal was relaxed beforehand in r²SCAN+rVV10 in VASP. The learned potential PET-MAD ranked its faces and endings, and with D3 chose the arrangement, and but for magnetic metals and some other magnets set the film's thinning and inner displacements and each slab's far face, which DFT holds as they are. r²SCAN+rVV10 in our DFT code (PAW, 480 eV, dipole correction) relaxed up to 6 Å on each side of the interface, and the same atoms of each slab alone, for up to three pairs of endings. The values are those of the pair with the highest work of separation less the cost of its two cuts, which is the potential's less what the bare slabs gain in DFT. Band edges are those of the unstrained bulk crystals in HSE06, plus any spin–orbit shift from r²SCAN in VASP, lined up by the atoms' potentials in each slab's middle, and followed to the interface along any field there.", "check_against_measurements": {"summary": "The valence offsets were compared with published measurements on 103 pairs, whatever face was measured, and the conduction offsets on 40, many of them derived from measured gaps. They were 0.91 and 0.93 eV off (root mean square). Half of the valence offsets were within 0.38 eV, but 19 missed by over 1 eV, and the worst by 3.9 eV. Sorted afterwards, those with a face that is said to be made neutral by a partly filled plane, or with a warning of a field, did no better than predicting no change, and those with a gap of over 6 eV were about 1.2 eV off. The work and the dipole are unchecked. About a fifth of the library was added after this comparison: most of its magnets, ordered alloys and semimetals, every crystal of over 24 atoms, and those with Pr, Nd or a noble gas.", "properties": {"valence offset": {"bar": "missed, with a mean error in a change of 0.92 eV, against a bar of 0.35 and 1.76 for predicting no change", "least_change_taken_as_resolved": "0.95 eV"}, "conduction offset": {"bar": "missed, with a mean error in a change of 0.70 eV, against a bar of 0.35 and 1.42 for predicting no change", "least_change_taken_as_resolved": "0.95 eV"}}}, "known_limit": "Our DFT code often warns that a k-mesh, which is shifted off Γ, lacks the crystal's symmetry. For 107 bulk crystals with that warning, the HSE06 gaps were within 0.1 eV of VASP's. Its effect on the slabs is untested.", "warnings": ["Nothing tests how far the two crystals would react in time, or whether this interface could be grown. Other faces, endings or oxygen contents can give very different values."], "substrate": {"formula": "NaBr", "space_group": "Fm-3m", "lattice_lengths_A": [5.89, 5.89, 5.89], "face": "(100)", "cells_in_the_ending": 1, "outer_planes_before_relaxing": "NaBr, NaBr at 2.9 Å", "on_the_relaxed_bare_face": "each element's outermost atom lies at a depth of 0.0 Å for Br and 0.1 Å for Na", "hse06_gap_eV": 5.34, "r2scan_rvv10_gap_without_spin_orbit_coupling_eV": 5.01, "spin_orbit_coupling_included": true, "bare_ionisation_energy_eV": 6.9, "bare_electron_affinity_eV": 1.56}, "film": {"formula": "CaTe", "space_group": "Fm-3m", "lattice_lengths_A": [6.36, 6.36, 6.36], "face": "(100)", "cells_in_the_ending": 1, "outer_planes_before_relaxing": "CaTe, CaTe at 3.2 Å", "on_the_relaxed_bare_face": "each element's outermost atom lies at a depth of 0.0 Å for Te and 0.2 Å for Ca", "note": "The lattice lengths are the unstrained crystal's, and the bare levels the strained film's.", "hse06_gap_eV": 2.02, "r2scan_rvv10_gap_without_spin_orbit_coupling_eV": 1.9, "spin_orbit_coupling_included": true, "bare_ionisation_energy_eV": 4.74, "bare_electron_affinity_eV": 2.71}, "fit": "4 cells of CaTe(100) on 5 of NaBr(100), with [01-1] along [01-3], in 86.7 Å² and 118 atoms; the film is strained by +3.5% and +3.5% in the plane and −1.1% along its normal", "values": {"valence_offset_eV": 2.85, "conduction_offset_eV": -0.46, "work_of_separation_J_per_m2": 0.24, "shortest_distance_across_A": 3.14, "interface_dipole_eV": 0.69, "alignment": "straddling (type I), with the lower conduction edge in CaTe and the higher valence edge in CaTe"}, "standard_errors": {}, "definitions": {"valence_offset_eV": "The film's valence edge less the substrate's.", "conduction_offset_eV": "The film's conduction edge less the substrate's.", "work_of_separation_J_per_m2": "The energy to part the interface into two relaxed slabs, with the film still strained.", "shortest_distance_across_A": "The shortest distance between an atom of the substrate and one of the film.", "interface_dipole_eV": "How far joining raises the film's levels against the substrate's, from where a common vacuum level puts them."}, "search": ["the learned potential PET-MAD, with D3's dispersion, relaxed 32 placings, and has a work of separation of 0.32 J/m² for this one", "NaBr ends, before relaxing and in one cell of its face, in NaBr, NaBr at 2.9 Å", "CaTe ends, before relaxing and in one cell of its face, in CaTe, CaTe at 3.2 Å"], "other_endings": [], "bonding": "shortest distance across 3.14 Å (Te–Na, the film's atom first); contacts within 1.17 times their covalent radii and 0.7 Å of both atoms' shortest: Te–Na 1.2 per nm² at 3.14 Å, Ca–Br 4.6 per nm² at 3.22–3.23 Å, Ca–Na 4.6 per nm² at 3.81–3.83 Å", "structure": {"cell_A": [[4.165, 8.33, 0.0], [-8.33, 4.165, 0.0], [0.0, 0.0, 50.4]], "symbols": "Na Br Na Br Na Br Na Br Na Br Na Br Na Br Na Br Na Br Na Br Na Br Na Br Na Br Na Br Na Br Na Br Na Br Na Br Na Br Na Br Na Br Na Br Na Br Na Br Na Br Na Br Na Br Na Br Na Br Na Br Na Br Na Br Na Br Na Br Na Br Ca Te Ca Te Ca Te Ca Te Ca Te Ca Te Ca Te Ca Te Ca Te Ca Te Ca Te Ca Te Ca Te Ca Te Ca Te Ca Te Ca Te Ca Te Ca Te Ca Te Ca Te Ca Te Ca Te Ca Te", "substrate_atoms": 70, "positions_from_the_learned_potential_A": [[-4.16, 4.16, 6.95], [-2.08, 6.24, 6.82], [-2.07, 6.25, 9.81], [-4.17, 4.16, 9.85], [-4.16, 4.16, 12.78], [-2.08, 6.25, 12.78], [-2.08, 6.25, 15.72], [-4.16, 4.16, 15.72], [-4.16, 4.16, 18.67], [-2.08, 6.25, 18.67], [-2.17, 6.22, 21.57], [-4.27, 4.18, 21.67], [-4.33, 3.85, 24.58], [-2.56, 5.98, 24.86], [-4.16, 8.33, 6.95], [-2.08, 10.41, 6.82], [-2.07, 10.41, 9.81], [-4.17, 8.33, 9.85], [-4.16, 8.33, 12.78], [-2.08, 10.41, 12.78], [-2.08, 10.41, 15.72], [-4.16, 8.33, 15.72], [-4.16, 8.33, 18.67], [-2.08, 10.41, 18.67], [-2.04, 10.33, 21.58], [-4.16, 8.34, 21.75], [-4.15, 8.36, 24.76], [-1.77, 9.92, 24.87], [-4.16, 12.49, 6.95], [-6.25, 6.24, 6.82], [-6.24, 6.25, 9.81], [-4.17, 12.49, 9.85], [0.0, 0.0, 12.78], [-6.25, 6.25, 12.78], [-6.25, 6.25, 15.72], [0.0, 0.0, 15.72], [0.0, 0.0, 18.67], [-6.25, 6.25, 18.67], [-6.26, 6.34, 21.59], [-8.21, 4.16, 21.65], [0.17, 0.39, 24.52], [-6.53, 6.79, 24.85], [0.0, 4.16, 6.95], [2.08, 6.24, 6.82], [2.09, 6.25, 9.81], [-0.0, 4.16, 9.85], [0.0, 4.16, 12.78], [2.08, 6.25, 12.78], [2.08, 6.25, 15.72], [0.0, 4.16, 15.72], [0.0, 4.16, 18.67], [2.08, 6.25, 18.67], [2.18, 6.29, 21.59], [0.0, 4.27, 21.66], [-0.42, 4.24, 24.51], [2.63, 6.57, 24.87], [0.0, 8.33, 6.95], [-2.08, 2.08, 6.82], [-2.07, 2.08, 9.81], [-0.0, 8.33, 9.85], [0.0, 8.33, 12.78], [-2.08, 2.08, 12.78], [-2.08, 2.08, 15.72], [0.0, 8.33, 15.72], [0.0, 8.33, 18.67], [-2.08, 2.08, 18.67], [-2.08, 2.07, 21.44], [-0.01, 8.21, 21.65], [0.29, 8.08, 24.55], [-2.14, 2.04, 24.16], [-6.19, 4.23, 43.43], [3.18, 7.35, 43.58], [3.19, 7.36, 40.42], [-6.19, 4.23, 40.37], [-6.19, 4.23, 37.25], [3.18, 7.35, 37.25], [3.18, 7.35, 34.1], [-6.19, 4.23, 34.1], [-6.19, 4.22, 30.91], [3.18, 7.35, 30.98], [3.1, 7.27, 27.84], [-6.19, 4.22, 27.77], [-4.11, 8.39, 43.43], [1.09, 3.19, 43.58], [1.1, 3.19, 40.42], [-4.11, 8.39, 40.37], [-4.11, 8.39, 37.25], [1.1, 3.19, 37.25], [1.1, 3.19, 34.1], [-4.11, 8.39, 34.1], [-4.11, 8.39, 30.97], [1.1, 3.19, 30.98], [1.16, 3.11, 27.85], [-4.12, 8.38, 27.9], [-2.03, 2.14, 43.43], [-0.99, 9.43, 43.58], [-0.98, 9.44, 40.42], [-2.03, 2.15, 40.37], [-2.03, 2.14, 37.25], [-0.99, 9.43, 37.25], [-0.99, 9.43, 34.1], [-2.03, 2.14, 34.1], [-2.02, 2.15, 30.93], [-0.99, 9.44, 30.98], [-1.07, 9.51, 27.84], [-2.02, 2.15, 27.83], [0.06, 6.31, 43.43], [-3.07, 5.27, 43.58], [-3.06, 5.27, 40.42], [0.05, 6.31, 40.37], [0.06, 6.31, 37.25], [-3.07, 5.27, 37.25], [-3.07, 5.27, 34.1], [0.06, 6.31, 34.1], [0.06, 6.31, 30.92], [-3.07, 5.27, 30.99], [-2.99, 5.33, 27.85], [0.04, 6.32, 27.77]], "relaxed_positions_A": [[-4.16, 4.16, 6.95], [-2.08, 6.24, 6.82], [-2.07, 6.25, 9.81], [-4.17, 4.16, 9.85], [-4.16, 4.16, 12.78], [-2.08, 6.25, 12.78], [-2.08, 6.25, 15.72], [-4.16, 4.16, 15.72], [-4.16, 4.16, 18.67], [-2.08, 6.25, 18.67], [-2.17, 6.22, 21.65], [-4.27, 4.18, 21.63], [-4.32, 3.89, 24.59], [-2.5, 6.02, 24.76], [-4.16, 8.33, 6.95], [-2.08, 10.41, 6.82], [-2.07, 10.41, 9.81], [-4.17, 8.33, 9.85], [-4.16, 8.33, 12.78], [-2.08, 10.41, 12.78], [-2.08, 10.41, 15.72], [-4.16, 8.33, 15.72], [-4.16, 8.33, 18.67], [-2.08, 10.41, 18.67], [-2.04, 10.33, 21.66], [-4.16, 8.34, 21.69], [-4.15, 8.35, 24.74], [-1.82, 9.99, 24.77], [-4.16, 12.49, 6.95], [-6.25, 6.24, 6.82], [-6.24, 6.25, 9.81], [-4.17, 12.49, 9.85], [0.0, 0.0, 12.78], [-6.25, 6.25, 12.78], [-6.25, 6.25, 15.72], [0.0, 0.0, 15.72], [0.0, 0.0, 18.67], [-6.25, 6.25, 18.67], [-6.27, 6.34, 21.65], [-8.22, 4.17, 21.62], [0.16, 0.33, 24.54], [-6.48, 6.72, 24.76], [0.0, 4.16, 6.95], [2.08, 6.24, 6.82], [2.09, 6.25, 9.81], [-0.0, 4.16, 9.85], [0.0, 4.16, 12.78], [2.08, 6.25, 12.78], [2.08, 6.25, 15.72], [0.0, 4.16, 15.72], [0.0, 4.16, 18.67], [2.08, 6.25, 18.67], [2.17, 6.29, 21.67], [-0.0, 4.27, 21.63], [-0.36, 4.25, 24.55], [2.55, 6.52, 24.77], [0.0, 8.33, 6.95], [-2.08, 2.08, 6.82], [-2.07, 2.08, 9.81], [-0.0, 8.33, 9.85], [0.0, 8.33, 12.78], [-2.08, 2.08, 12.78], [-2.08, 2.08, 15.72], [0.0, 8.33, 15.72], [0.0, 8.33, 18.67], [-2.08, 2.08, 18.67], [-2.09, 2.08, 21.46], [-0.01, 8.22, 21.62], [0.25, 8.1, 24.57], [-2.13, 2.05, 24.16], [-6.19, 4.23, 43.43], [3.17, 7.35, 43.58], [3.18, 7.36, 40.42], [-6.2, 4.23, 40.37], [-6.2, 4.23, 37.25], [3.18, 7.35, 37.25], [3.18, 7.35, 34.11], [-6.2, 4.23, 34.11], [-6.2, 4.23, 30.93], [3.17, 7.35, 30.97], [3.08, 7.27, 27.86], [-6.19, 4.22, 27.76], [-4.11, 8.39, 43.43], [1.09, 3.19, 43.58], [1.1, 3.19, 40.42], [-4.11, 8.4, 40.37], [-4.11, 8.39, 37.25], [1.09, 3.19, 37.25], [1.09, 3.19, 34.11], [-4.11, 8.39, 34.11], [-4.12, 8.39, 30.98], [1.09, 3.19, 30.97], [1.17, 3.1, 27.87], [-4.12, 8.39, 27.89], [-2.03, 2.15, 43.43], [-0.99, 9.44, 43.58], [-0.98, 9.44, 40.42], [-2.03, 2.15, 40.37], [-2.03, 2.15, 37.25], [-0.99, 9.44, 37.25], [-0.99, 9.44, 34.11], [-2.03, 2.15, 34.11], [-2.03, 2.15, 30.95], [-0.99, 9.44, 30.97], [-1.07, 9.51, 27.87], [-2.02, 2.16, 27.82], [0.05, 6.31, 43.43], [-3.07, 5.27, 43.58], [-3.06, 5.28, 40.42], [0.05, 6.31, 40.37], [0.05, 6.31, 37.25], [-3.07, 5.27, 37.25], [-3.07, 5.27, 34.11], [0.05, 6.31, 34.11], [0.05, 6.32, 30.94], [-3.07, 5.27, 30.98], [-3.0, 5.34, 27.87], [0.04, 6.32, 27.76]], "largest_force_eV_per_A": 0.046}, "notes_on_the_results": {"warnings": ["In the slab of CaTe, the elements' potentials have shifted from the bulk's by amounts that differ by 0.26 eV, and their mean places its edges."]}, "run_times": ["structure search with the learned potential PET-MAD and D3 (118 atoms): 102 s on 16 vCPUs (Intel Xeon).", "r²SCAN+rVV10 potentials and edges of a bulk crystal in our DFT code, 2 runs (2 atoms): 4 s each on 16 vCPUs (AMD EPYC).", "HSE06 band edges of a bulk crystal in our DFT code, 2 runs (2 atoms): 4 to 5 s each on 16 vCPUs (AMD EPYC).", "r²SCAN+rVV10 relaxation of a slab in our DFT code, 3 runs (48 to 118 atoms): 25 to 271 s each on 16 vCPUs (AMD EPYC).", "r²SCAN+rVV10 single point of a slab in our DFT code, 3 runs (48 to 118 atoms): 26 to 67 s each on 16 vCPUs (Intel Xeon)."]}